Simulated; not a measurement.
{"subject": "a clean grain boundary", "material": "CuAl2 (θ phase)", "boundary": "(112)[1-10] symmetric tilt boundary", "method": "Plane-wave PAW DFT in our DFT code, at 0 K, without vibrations or spin–orbit coupling. The cell is a periodic bicrystal of 138 atoms, with two equivalent boundaries about 12 Å apart. r²SCAN relaxed its atoms (to 0.01 eV/Å, from a shaken start in place of the program's test for saddles) and its third vector, with the other two held at r²SCAN's bulk lattice. The boundary's energy is the bicrystal's excess over the perfect crystal, on the same k-points in the plane. The work of separation is the energy to part one boundary into two faces in the same repeat, so it has no plastic work and no larger reconstruction. The faces are as the cut leaves them, and may keep part of the boundary. r²SCAN relaxed the faces on a coarser mesh, and their energy is on the bicrystal's. The values in PBEsol and RPBE are single points on r²SCAN's structures, scaled evenly to each method's own bulk volume. The bicrystal's mesh has 42 k-points, a Gaussian smearing of 0.15 eV is extrapolated to none, and the smooth cutoff's middle is 450 eV in r²SCAN, 450 eV in PBEsol and 450 eV in RPBE. The search for lower electronic states was on for these energies.", "search": "Potentials only proposed the structures. 14,672 trials, many with annealing, varied the grains' slide and the boundary's number of atoms, in repeats of up to 2 coincidence cells, at the crystal's own composition. Most ran on the learned potential NEP89, and the learned potential PET-MAD ranked the best. The first two searches, which were independent, ended on the same energy. r²SCAN relaxed 7 candidates, and this is the lowest that ended soundly, or the simplest within 0.003 J/m² plus 0.7% of it. The cut is the weakest that the potential found among 122 flat and wavy ones, with the two weakest compared in r²SCAN.", "lab_check": "Our energies of conducting compounds' boundaries have no lab check, as we found no usable measurement.", "our_tests": "These are of samples from all our crystals. Of 62 boundaries searched again, about three times as long and from other seeds, 4 fell by 3 to 5% in energy and no other by over 1%. In 30, grains 1.7 times as thick changed the energy by 1.3% on average (at most 6.5%), and the excess volume by 0.03 Å (10% of its mean). Relaxing 13 again, with no symmetry and the program's own tolerances and test for saddles, left 12 within 0.5%, while one grain of the other transformed. On six, VASP's r²SCAN was within 3% of our DFT code's in the work of separation, and in the energy within 4%, or 0.003 J/m² for a twin of 0.02.", "doubts": ["Its work of separation is an upper bound, as a larger repeat or a further search may find a weaker cut.", "Some of these results are doubtful; see the notes after them."], "geometry": {"relation": "The upper grain is the lower one turned by 180° about the boundary's normal.", "disorientation_deg": 59, "lower_grain's_directions": {"x": "[1-10]", "y": "[11-1]"}, "r²SCAN_lattice_constants_A": [6.001, 6.001, 4.8], "in_series": ["symmetric tilt about [1-10], at 59° (the tilt angle, which is 0° on (001))", "twins by 180° about the boundary's normal"]}, "boundary_energy_J_m2": {"r²SCAN": 0.232, "PBEsol": 0.294, "RPBE": 0.219}, "work_of_separation_J_m2": {"r²SCAN": 2.27, "PBEsol": 2.48, "RPBE": 1.83}, "agreement": "The methods agree on the sign of the boundary's energy, and span 32% of r²SCAN's value. The methods agree on the sign of the work of separation, and span 29% of r²SCAN's value.", "r²SCAN_form": {"about": "A bond joins unlike atoms within 3.2 Å, so any between like atoms go uncounted. An atom is disturbed if its nearest shells, of twelve or more atoms, lie, as a root mean square, over a tenth of the shortest bond from their places in either grain. A hole's radius is the distance from its middle to the nearest nucleus. Counts are for one boundary.", "excess_volume_A3_per_A2": 0.06, "repeat_in_coincidence_cells": 2, "repeat's_area_A2": 82.8, "the_boundary's_plane_is": "no mirror or glide plane", "disturbed_atoms_per_nm2": 41.1, "net_bonds_missing_per_nm2": -7.3, "bonds_cut_in_separation_per_nm2": 25.4, "shortest_distances_A": {"bicrystal": {"Al–Al": 2.61, "Al–Cu": 2.39, "Cu–Cu": 2.39}, "bulk": {"Al–Al": 2.7, "Al–Cu": 2.56, "Cu–Cu": 2.4}}, "roomiest_hole's_radius_A": {"bicrystal": 2.33, "bulk": 1.85}}, "r²SCAN_sites": {"about": "The 12 most disturbed of the boundary's unlike sites, and then the bulk's.", "columns": ["element", "height_over_the_boundary_A", "in_each_repeat", "bonds", "shortest_bond_A", "mean_bond_A", "voronoi_volume_A3"], "rows": [["Cu", 0.03, 1, 9, 2.43, 2.71, 13.8], ["Cu", -0.07, 1, 9, 2.41, 2.68, 13.9], ["Al", -0.22, 1, 3, 2.43, 2.46, 14.9], ["Al", -0.2, 1, 3, 2.45, 2.48, 14.9], ["Al", 0.24, 1, 5, 2.45, 2.62, 15.3], ["Al", -0.68, 1, 5, 2.44, 2.55, 14.5], ["Al", -0.68, 1, 6, 2.45, 2.57, 13.7], ["Al", 0.3, 1, 4, 2.43, 2.57, 16.1], ["Cu", 0.21, 1, 8, 2.39, 2.61, 13.1], ["Al", 0.87, 1, 5, 2.53, 2.78, 16.0], ["Al", 1.06, 1, 4, 2.47, 2.71, 15.9], ["Al", -1.04, 1, 3, 2.47, 2.64, 17.6], ["Cu", "bulk", null, 8, 2.56, 2.56, 12.1], ["Al", "bulk", null, 4, 2.56, 2.56, 15.6]]}, "r²SCAN_other_forms": [{"repeat_in_coincidence_cells": 2, "boundary_energy_J_m2": 0.247, "excess_volume_A3_per_A2": 0.05}, {"repeat_in_coincidence_cells": 2, "boundary_energy_J_m2": 0.253, "excess_volume_A3_per_A2": 0.06}], "r²SCAN_structure": {"about": "The relaxed bicrystal, in Cartesian Å. One boundary lies at z = 12.07, and the other at about 0.", "cell": [[8.487, 4.875, 0.0], [0.0, 9.75, 0.0], [0.0, 0.0, 24.134]], "atoms": ["Cu 2.21 10.49 0.03", "Cu 5.40 8.66 0.21", "Al 5.26 6.21 0.24", "Al 5.37 11.35 0.30", "Al 1.02 3.48 0.87", "Al 1.04 8.43 1.06", "Cu 7.33 7.24 1.54", "Cu 7.44 12.09 1.56", "Cu 3.24 7.19 1.64", "Cu 3.24 2.31 1.65", "Al 6.68 4.67 1.79", "Al 3.84 9.62 1.83", "Al 6.82 9.65 1.85", "Al 3.94 4.65 1.85", "Al 1.13 5.88 2.40", "Al 1.09 1.11 2.41", "Al 5.35 12.13 3.08", "Al 5.32 7.29 3.09", "Cu 7.45 6.04 3.74", "Al 8.26 13.33 3.77", "Al 8.25 8.43 3.79", "Cu 7.49 10.93 3.80", "Cu 3.23 6.00 3.82", "Al 2.42 3.54 3.83", "Al 2.44 8.41 3.83", "Cu 3.22 10.90 3.83", "Al 5.35 4.74 4.46", "Al 5.35 9.62 4.47", "Al 1.10 1.22 5.22", "Al 1.12 6.09 5.22", "Cu 7.47 4.84 5.84", "Al 6.71 7.28 5.86", "Cu 7.47 9.72 5.87", "Al 6.70 12.16 5.87", "Al 4.00 7.25 5.90", "Al 4.00 2.38 5.90", "Cu 3.23 9.69 5.90", "Cu 3.23 4.81 5.91", "Al 1.10 8.45 6.52", "Al 1.10 3.57 6.53", "Al 5.36 4.90 7.29", "Al 5.35 9.78 7.30", "Al 8.28 11.02 7.92", "Al 8.27 6.13 7.93", "Cu 7.48 13.40 7.95", "Cu 7.48 8.52 7.95", "Al 2.45 10.95 7.99", "Cu 3.23 8.48 7.99", "Al 2.46 6.07 8.00", "Cu 3.23 3.62 8.00", "Al 5.36 7.24 8.61", "Al 5.36 12.13 8.62", "Al 1.10 8.68 9.31", "Al 1.09 3.70 9.33", "Al 6.76 9.88 9.85", "Al 6.73 4.97 9.86", "Al 3.94 9.70 10.01", "Al 3.88 4.78 10.10", "Cu 3.21 2.36 10.12", "Cu 3.21 7.27 10.12", "Cu 7.41 7.37 10.17", "Cu 7.41 12.28 10.22", "Al 1.05 6.15 10.75", "Al 1.14 1.38 11.02", "Al 5.25 11.58 11.39", "Al 5.35 6.65 11.39", "Al 0.23 8.77 11.84", "Al 0.03 3.89 11.87", "Cu 6.00 9.10 12.00", "Cu 6.28 4.13 12.10", "Cu 3.09 5.97 12.28", "Al 3.23 8.41 12.30", "Al 3.11 3.28 12.37", "Al 7.47 11.15 12.93", "Al 7.44 6.19 13.12", "Cu 1.16 7.38 13.61", "Cu 1.05 2.53 13.63", "Cu 5.25 7.44 13.71", "Cu 5.25 12.31 13.72", "Al 1.80 9.95 13.86", "Al 4.65 5.01 13.90", "Al 1.66 4.97 13.92", "Al 4.55 9.98 13.92", "Al 7.36 8.74 14.46", "Al 7.40 13.51 14.48", "Al 3.14 2.50 15.15", "Al 3.16 7.33 15.16", "Cu 1.03 8.59 15.81", "Al 0.23 1.30 15.84", "Al 0.24 6.20 15.85", "Cu 1.00 3.70 15.86", "Cu 5.26 8.62 15.88", "Al 6.06 11.09 15.90", "Al 6.05 6.22 15.90", "Cu 5.27 3.73 15.90", "Al 3.14 9.89 16.53", "Al 3.14 5.01 16.54", "Al 7.39 13.40 17.29", "Al 7.37 8.53 17.29", "Cu 1.01 9.78 17.91", "Al 1.78 7.35 17.93", "Cu 1.02 4.91 17.93", "Al 1.78 2.46 17.93", "Al 4.49 7.37 17.97", "Al 4.49 12.25 17.97", "Cu 5.26 4.93 17.97", "Cu 5.26 9.82 17.98", "Al 7.38 6.18 18.59", "Al 7.39 11.05 18.60", "Al 3.13 9.72 19.35", "Al 3.14 4.84 19.37", "Al 0.21 3.61 19.99", "Al 0.22 8.49 20.00", "Cu 1.00 1.23 20.01", "Cu 1.01 6.11 20.01", "Al 6.04 3.67 20.05", "Cu 5.26 6.14 20.05", "Al 6.03 8.56 20.06", "Cu 5.26 11.01 20.07", "Al 3.13 7.39 20.68", "Al 3.13 2.50 20.69", "Al 7.38 5.94 21.38", "Al 7.40 10.93 21.40", "Al 1.73 4.75 21.91", "Al 1.76 9.66 21.92", "Al 4.55 4.93 22.08", "Al 4.60 9.84 22.17", "Cu 5.28 12.27 22.18", "Cu 5.28 7.36 22.19", "Cu 1.07 7.25 22.24", "Cu 1.07 2.35 22.29", "Al 7.44 8.48 22.81", "Al 7.35 13.24 23.09", "Al 3.24 3.05 23.46", "Al 3.14 7.98 23.46", "Al 8.26 5.85 23.91", "Al 8.46 10.73 23.94", "Cu 2.49 5.52 24.07"]}, "notes_on_the_results": {"doubts": ["Few or none of the search's random starts led straight to this form, so a lower one may well exist.", "These k-points put a normal stress of 0.5 GPa on the perfect crystal, so the excess volume may be a few hundredths of an Å off.", "So small an energy is sensitive to the k-points. "]}, "run_times": ["search for the boundary's low forms, on the learned potential NEP89 (in LAMMPS) and the learned potential PET-MAD, 11 runs: 1,236 to 1,506 s each on 16 vCPUs (AMD EPYC, Intel Xeon).", "r²SCAN relaxation of the bulk, in our DFT code (6 atoms): 121 s on 16 vCPUs (AMD EPYC).", "r²SCAN relaxation of one form of the boundary, with single points of it and of the perfect crystal, in our DFT code, 4 runs (138 to 162 atoms): 148 to 247 s each on 32 vCPUs (AMD EPYC).", "r²SCAN relaxation of one form of the boundary, with single points of it and of the perfect crystal, in our DFT code, 3 runs (72 atoms): 124 to 171 s each on 16 vCPUs (AMD EPYC).", "choice of the supercell (138 atoms): 3 s on 16 vCPUs (AMD EPYC).", "r²SCAN relaxation of the boundary's supercell, in our DFT code, 2 runs (138 atoms): 41 to 49 s each on 16 vCPUs (AMD EPYC).", "search for the weakest cut, on the learned potential PET-MAD (138 atoms): 132 s on 16 vCPUs (AMD EPYC).", "r²SCAN relaxation and single point of the cleaved cell, in our DFT code, 2 runs (138 atoms): 593 to 599 s each on 32 vCPUs (AMD EPYC).", "r²SCAN single points of the bicrystal and the perfect crystal, in our DFT code, 3 runs (138 to 162 atoms): 309 to 410 s each on 32 vCPUs (AMD EPYC).", "PBEsol relaxation of the bulk, in our DFT code (6 atoms): 106 s on 16 vCPUs (AMD EPYC).", "PBEsol single points of the bicrystal and the perfect crystal, in our DFT code (138 atoms): 146 s on 32 vCPUs (AMD EPYC).", "PBEsol single point of the cleaved cell, in our DFT code (138 atoms): 172 s on 32 vCPUs (AMD EPYC).", "RPBE relaxation of the bulk, in our DFT code (6 atoms): 94 s on 16 vCPUs (AMD EPYC).", "RPBE single points of the bicrystal and the perfect crystal, in our DFT code (138 atoms): 140 s on 32 vCPUs (AMD EPYC).", "RPBE single point of the cleaved cell, in our DFT code (138 atoms): 188 s on 32 vCPUs (AMD EPYC)."]}